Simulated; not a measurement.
{"series": "Adsorption of the β-diketones on Si(100)-(2×1), with one H on each dimer atom", "what_changes": "the end groups", "about": "These values are gathered from the members' own records, and the series may have further members that aren't given here. A pair of members is compared in the methods that have both. The methods disagree on it if two put it in opposite orders, each by more than any stated margin, and it's otherwise too close to tell if one is within that margin. Signs are counted likewise. A percentage is null where the mean size is within the margin. Agreement between methods doesn't show that they're right.", "quantities": [{"quantity": "adsorption energy, in eV", "methods_and_checks": ["Plane-wave PAW DFT, with one adsorbate in a periodic slab's cell. A learned potential proposed the poses, r²SCAN+rVV10 relaxed the best, and the other functionals took its lowest structure, which they relaxed again on metals and left as it was elsewhere, so another form may be lower in them. Each value is for the lowest structure found in which the adsorbate stays whole, counted from the clean slab and the free adsorbate, and is negative for binding. A member that reacted in every start, or in effect in its lowest structure, is missing. Reactions weren't searched for and no barrier was calculated, so a member with no remark on a lower product may be only metastable too. Members can also differ in their cell, as each one's coverage shows, and unlike surfaces in their slab's thickness and in how fully they're ended."], "members": [{"member": "Hacac", "note": "0.8 per nm²; no bond to the surface; the search also met a lower product of a reaction, at -1.13 eV in r²SCAN+rVV10; its class is unchecked against measurements", "r²SCAN+rVV10": -0.39, "rev-vdW-DF2": -0.35, "RPBE-D3": -0.28, "HSE06-D3": -0.44, "ωB97M-V": -0.55}, {"member": "Htfac", "note": "0.8 per nm²; no bond to the surface; the search also met a lower product of a reaction, at -1.40 eV in r²SCAN+rVV10; its class is unchecked against measurements", "r²SCAN+rVV10": -0.38, "rev-vdW-DF2": -0.35, "RPBE-D3": -0.29, "HSE06-D3": -0.39, "ωB97M-V": -0.46}, {"member": "Hhfac", "note": "0.8 per nm²; no bond to the surface; the search also met a lower product of a reaction, at -1.67 eV in r²SCAN+rVV10; its class is unchecked against measurements", "r²SCAN+rVV10": -0.38, "rev-vdW-DF2": -0.34, "RPBE-D3": -0.26, "HSE06-D3": -0.37, "ωB97M-V": -0.44}, {"member": "Hthd", "note": "0.4 per nm²; no bond to the surface; the search also met a lower product of a reaction, at -1.30 eV in r²SCAN+rVV10; its class is unchecked against measurements", "r²SCAN+rVV10": -0.49, "rev-vdW-DF2": -0.5, "RPBE-D3": -0.47, "HSE06-D3": -0.61, "ωB97M-V": -0.61}], "agreement": {"margin": 0.05, "all methods": {"on_each_member's_sign": {"agree": 4, "disagree": 0}, "on_each_pair's_order": {"agree": 3, "disagree": 0, "too_close_to_tell": 3}}, "rev-vdW-DF2 against r²SCAN+rVV10": {"on_each_member's_sign": {"agree": 4, "disagree": 0}, "on_each_pair's_order": {"agree": 3, "disagree": 0, "too_close_to_tell": 3}, "mean_difference": 0.025, "mean_absolute_difference_as_percent_of_the_mean_size": 7.3, "mean_absolute_difference_in_changes_between_members_as_percent_of_their_mean_size": 47.1}, "RPBE-D3 against r²SCAN+rVV10": {"on_each_member's_sign": {"agree": 4, "disagree": 0}, "on_each_pair's_order": {"agree": 3, "disagree": 0, "too_close_to_tell": 3}, "mean_difference": 0.085, "mean_absolute_difference_as_percent_of_the_mean_size": 20.7, "mean_absolute_difference_in_changes_between_members_as_percent_of_their_mean_size": 94.1}, "HSE06-D3 against r²SCAN+rVV10": {"on_each_member's_sign": {"agree": 4, "disagree": 0}, "on_each_pair's_order": {"agree": 3, "disagree": 0, "too_close_to_tell": 3}, "mean_difference": -0.0425, "mean_absolute_difference_as_percent_of_the_mean_size": 11.6, "mean_absolute_difference_in_changes_between_members_as_percent_of_their_mean_size": 126.5}, "ωB97M-V against r²SCAN+rVV10": {"on_each_member's_sign": {"agree": 4, "disagree": 0}, "on_each_pair's_order": {"agree": 3, "disagree": 0, "too_close_to_tell": 3}, "mean_difference": -0.105, "mean_absolute_difference_as_percent_of_the_mean_size": 25.6, "mean_absolute_difference_in_changes_between_members_as_percent_of_their_mean_size": 100.0}}}]}